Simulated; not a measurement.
{"property": "how strain changes a point defect's energies", "host": "zinc-blende BN", "formula": "BN", "defect": "Mn on a site of B", "symbol": "Mn_B", "method": "Plane-wave PAW DFT, in a supercell of 256 sites with one k-point away from Γ, Gaussian smearing of 0.01 eV and no symmetry, at 0 K and without vibrations, dispersion or spin–orbit coupling. Each charge starts from its own lowest site, structure and spin, which a search of many sites, rebonded shapes and random moves had found in r²SCAN and HSE06, without strain. Other low shapes or spins were tried again here, and any that came lower was taken. HSE06 relaxed the atoms to 0.005 eV/Å without strain, and to 0.01 at each strain of the series. DD-r²SCAN and r²SCAN each moved the atoms again, without strain. Each method has its own lattice and elastic constants, and its cutoff's middle is 510 eV in HSE06, 570 eV in DD-r²SCAN and 570 eV in r²SCAN. DD-r²SCAN is a dielectric-dependent global hybrid on r²SCAN, whose 22.4% of exact exchange is the inverse of r²SCAN's optical permittivity. G₀W₀ gives only the slope of the host's gap, on r²SCAN's orbitals and lattice and among 6×6×6 k-points. Each relaxed cell was searched for lower electronic states, with an open shell's net spin held. A strained one starts from the unstrained structure and magnetic order, so another form may come lower under strain. Dipoles come from the stress less the perfect supercell's, averaged over the defect's own symmetry. Charged formation energies have Kumagai and Oba's correction, with r²SCAN's static permittivity and its slope in the strain. Their dipoles take the band edge's own slope, in place of the program's estimated offset.", "known_error": "Against measurements, and as a share of their mean size, HSE06 missed the volumes of 12 dopants in Si, Ge, GaAs and diamond by 20% on average, the pressure shifts of 16 levels in Si, Ge, GaAs and InP by 19%, and the traceless dipoles of 6 defects in Si and diamond by 26%, with every clear sign right. Most of those levels' shifts are largely the band's own. No other host was checked, and so no oxide or nitride.", "definitions": "Strain and stress are positive in tension. The conventional cell's a lies along x and its b in the plane of x and y, and tensors are listed as xx, yy, zz, yz, xz and xy. The elastic dipole is minus the formation energy's slope in the strain, with the atoms' chemical potentials fixed. The relaxation volume is that energy's slope in the pressure, where 1 Å³ is 6.24 meV/GPa. It's the crystal's change of volume at a fixed number of sites. An atom's listed neighbours are only its nearest, and may leave out bonds that are over about a tenth longer. A charged defect's values depend on where its electrons go, and have the Fermi level tied to the valence band's top unless they name the conduction band. Where a strain splits either edge, dipoles and slopes take its mean, while the series takes the highest valence state and the lowest conduction one. Under biaxial strain the crystal is a film on the named plane with a free face, and under uniaxial stress a bar along the named direction with free sides, both by linear elasticity. Slopes are for the printed orientation under each equivalent plane or direction. The series takes at each sign the one that lowers the energy most, as if the defect could turn. Each charge is oriented and turned by itself, so the difference of two charges' printed slopes needn't be a level's.", "notes": ["At the charge +1: Another spin lay close in the search, so the spin is uncertain.", "At the charge 0: Another spin lay close in the search, so the spin is uncertain.", "By the search it can also take the charge +2, at which it wasn't strained."], "host_crystal": {"space_group": "F-43m", "a_b_c_Å": {"HSE06": [3.596, 3.596, 3.596], "DD-r²SCAN": [3.592, 3.592, 3.592], "r²SCAN": [3.61, 3.61, 3.61]}, "volume_per_atom_Å3": {"HSE06": 5.81, "DD-r²SCAN": 5.79, "r²SCAN": 5.88}, "bulk_modulus_GPa": {"HSE06": 404, "DD-r²SCAN": 411, "r²SCAN": 390}, "elastic_constants_in_HSE06_GPa": {"C11": 841, "C12": 186, "C44": 482}, "band_gap_eV": {"HSE06": 5.8, "DD-r²SCAN": 6.7, "r²SCAN": 5.0}, "gap_under_pressure_meV_per_GPa": {"HSE06": 3.3, "DD-r²SCAN": 3.8, "r²SCAN": 3.3, "G₀W₀": 5.0}, "dipole_to_add_per_unit_charge_for_the_conduction_band_in_HSE06_eV": [1.3, 1.3, 1.3, 0.0, 0.0, 0.0]}, "states": [{"charge": 1, "net_spin_μB": 1, "structure_in_HSE06": {"point_group_within_0.04_Å": "-42m", "in_words": "One Mn has 4 N at 1.74 Å, and lies on a site of B, which in the perfect crystal has 4 neighbours at a mean 1.56 Å. The largest moments, in μB, are 0.97 on Mn.", "nearest_atoms_Å": ["Mn 0.00 0.00 0.00", "N 1.02 1.00 -1.00", "N 1.02 -1.00 1.00", "N -1.02 1.00 1.00", "N -1.02 -1.00 -1.00"]}, "Bader_charges_and_volumes_in_HSE06": "Mn +1.55 e and 6.9 Å³; the perfect host's B +2.24 e and 1.5 Å³; the perfect host's N -2.24 e and 10.1 Å³", "elastic_dipole_eV": {"HSE06": [23.1, 19.9, 19.9, 0.0, 0.0, 0.0], "DD-r²SCAN": [23.5, 20.1, 20.1, 0.0, 0.0, 0.0], "r²SCAN": [22.9, 19.5, 19.5, 0.0, 0.0, 0.0]}, "relaxation_volume_Å3": {"HSE06": 8.3, "DD-r²SCAN": 8.3, "r²SCAN": 8.5}, "relaxation_volume_with_the_Fermi_level_at_the_conduction_band_Å3": {"HSE06": 8.8, "DD-r²SCAN": 8.9, "r²SCAN": 9.0}, "slopes_of_the_formation_energy": {"meV_per_%_of_biaxial_strain": {"(0 0 1), (0 1 0)": {"HSE06": -342, "DD-r²SCAN": -350, "r²SCAN": -342}, "(1 0 0)": {"HSE06": -296, "DD-r²SCAN": -301, "r²SCAN": -294}}, "meV_per_%_of_strain_under_uniaxial_stress": {"[1 1 0], [1 -1 0], [1 0 -1], [1 0 1]": {"HSE06": -173, "DD-r²SCAN": -177, "r²SCAN": -172}, "[0 1 1], [0 1 -1]": {"HSE06": -149, "DD-r²SCAN": -152, "r²SCAN": -148}}}}, {"charge": 0, "net_spin_μB": 4, "structure_in_HSE06": {"point_group_within_0.04_Å": "-42m", "in_words": "One Mn has 4 N at 1.81 Å, and lies on a site of B, which in the perfect crystal has 4 neighbours at a mean 1.56 Å. The largest moments, in μB, are 3.33 on Mn.", "nearest_atoms_Å": ["Mn 0.00 0.00 0.00", "N 1.06 1.06 -1.01", "N 1.06 -1.06 1.00", "N -1.06 1.06 1.01", "N -1.06 -1.06 -1.01"]}, "Bader_charges_and_volumes_in_HSE06": "Mn +1.54 e and 7.3 Å³", "elastic_dipole_eV": {"HSE06": [29.1, 29.1, 19.4, 0.0, 0.0, 0.0], "DD-r²SCAN": [29.8, 29.8, 19.9, 0.0, 0.0, 0.0], "r²SCAN": [28.2, 28.2, 18.8, 0.0, 0.0, 0.0]}, "relaxation_volume_Å3": {"HSE06": 10.2, "DD-r²SCAN": 10.3, "r²SCAN": 10.3}, "slopes_of_the_formation_energy": {"meV_per_%_of_biaxial_strain": {"(0 0 1)": {"HSE06": -496, "DD-r²SCAN": -511, "r²SCAN": -485}, "(0 1 0), (1 0 0)": {"HSE06": -356, "DD-r²SCAN": -368, "r²SCAN": -351}}, "meV_per_%_of_strain_under_uniaxial_stress": {"[1 1 0], [1 -1 0]": {"HSE06": -250, "DD-r²SCAN": -258, "r²SCAN": -244}, "[1 0 -1], [0 1 1], [0 1 -1], [1 0 1]": {"HSE06": -180, "DD-r²SCAN": -186, "r²SCAN": -177}}}}, {"charge": -1, "net_spin_μB": 5, "structure_in_HSE06": {"point_group_within_0.04_Å": "-43m", "in_words": "One Mn has 4 N at 1.85 Å, and lies on a site of B, which in the perfect crystal has 4 neighbours at a mean 1.56 Å. The largest moments, in μB, are 4.00 on Mn, 0.11 on N, 0.11 on N and 0.11 on N.", "nearest_atoms_Å": ["Mn 0.00 0.00 0.00", "N -1.07 -1.07 -1.07", "N 1.07 1.07 -1.07", "N -1.07 1.07 1.07", "N 1.07 -1.07 1.07"]}, "Bader_charges_and_volumes_in_HSE06": "Mn +1.32 e and 7.9 Å³", "elastic_dipole_eV": {"HSE06": [29.5, 29.5, 29.5, 0.0, 0.0, 0.0], "DD-r²SCAN": [30.4, 30.4, 30.4, 0.0, 0.0, 0.0], "r²SCAN": [28.5, 28.5, 28.5, 0.0, 0.0, 0.0]}, "relaxation_volume_Å3": {"HSE06": 11.7, "DD-r²SCAN": 11.9, "r²SCAN": 11.7}, "relaxation_volume_with_the_Fermi_level_at_the_conduction_band_Å3": {"HSE06": 11.2, "DD-r²SCAN": 11.3, "r²SCAN": 11.1}, "slopes_of_the_formation_energy": {"meV_per_%_of_biaxial_strain": {"(0 0 1), (0 1 0), (1 0 0)": {"HSE06": -460, "DD-r²SCAN": -477, "r²SCAN": -449}}, "meV_per_%_of_strain_under_uniaxial_stress": {"[1 1 0], [1 -1 0], [1 0 -1], [0 1 1], [0 1 -1], [1 0 1]": {"HSE06": -232, "DD-r²SCAN": -241, "r²SCAN": -226}}}}], "levels": [{"transition": "(+1/0)", "above_the_valence_band_eV": {"HSE06": 1.78, "DD-r²SCAN": 1.91, "r²SCAN": 1.62}, "growth_of_its_distance_from_the_valence_band_meV_per_GPa": {"HSE06": 12, "DD-r²SCAN": 13, "r²SCAN": 11}, "growth_of_its_distance_from_the_conduction_band_meV_per_GPa": {"HSE06": -9, "DD-r²SCAN": -9, "r²SCAN": -8}}, {"transition": "(0/-1)", "above_the_valence_band_eV": {"HSE06": 2.9, "DD-r²SCAN": 3.19, "r²SCAN": 2.57}, "growth_of_its_distance_from_the_valence_band_meV_per_GPa": {"HSE06": 9, "DD-r²SCAN": 10, "r²SCAN": 9}, "growth_of_its_distance_from_the_conduction_band_meV_per_GPa": {"HSE06": -6, "DD-r²SCAN": -6, "r²SCAN": -5}}], "agreement_of_the_methods": "Each of the defect's volumes and slopes has 3 methods. Of the 19 that aren't close to zero, they agree on every sign, and their range is a median 5% of the largest size. They agree on the order of the charges' volumes.", "series_in_HSE06": {"hydrostatic_pressure": {"volume_change_%": [-1.5, 0.0, 1.5], "pressure_GPa": [6.24, 0.0, -5.89], "band_gap_eV": [5.824, 5.805, 5.784], "charge_+1": {"change_in_formation_energy_meV": [319, 0, -310], "the_same_at_the_conduction_band_meV": [339, 0, -330], "mean_distance_from_Mn_to_its_4_nearest_N_Å": [1.733, 1.74, 1.746]}, "charge_0": {"change_in_formation_energy_meV": [393, 0, -383], "mean_distance_from_Mn_to_its_4_nearest_N_Å": [1.798, 1.806, 1.814]}, "charge_-1": {"change_in_formation_energy_meV": [448, 0, -439], "mean_distance_from_Mn_to_its_4_nearest_N_Å": [1.841, 1.849, 1.858]}, "(+1/0)_above_the_valence_band_eV": [1.857, 1.784, 1.711], "(0/-1)_above_the_valence_band_eV": [2.958, 2.902, 2.846]}, "biaxial_strain_on_(0 0 1)_unless_another_is_named": {"strain_%": [-2.0, -1.0, 0.0, 1.0, 2.0], "stress_GPa": [-20.32, -9.8, 0.0, 9.12, 17.6], "volume_change_per_unit_strain": 1.56, "band_gap_eV": [5.566, 5.687, 5.805, 5.522, 5.257], "rise_of_the_valence_top_beyond_its_mean_slope_meV": [110, 52, 0, 95, 186], "what_spin–orbit_coupling_would_add_to_that_rise_meV": [-1, -1, 0, -8, -7], "charge_+1": {"plane": ["(1 0 0)", "(1 0 0)", null, "(0 0 1)", "(0 0 1)"], "change_in_formation_energy_meV": [696, 346, 0, -249, -502], "the_same_at_the_conduction_band_meV": [457, 229, 0, -531, -1050], "mean_distance_from_Mn_to_its_4_nearest_N_Å": [1.726, 1.733, 1.74, 1.747, 1.754]}, "charge_0": {"plane": ["(0 1 0)", "(0 1 0)", null, "(0 0 1)", "(0 0 1)"], "change_in_formation_energy_meV": [710, 356, 0, -495, -986], "mean_distance_from_Mn_to_its_4_nearest_N_Å": [1.789, 1.797, 1.806, 1.814, 1.822]}, "charge_-1": {"change_in_formation_energy_meV": [811, 409, 0, -556, -1107], "mean_distance_from_Mn_to_its_4_nearest_N_Å": [1.831, 1.84, 1.849, 1.858, 1.868]}, "(+1/0)_above_the_valence_band_eV": [1.798, 1.793, 1.784, 1.538, 1.3], "(0/-1)_above_the_valence_band_eV": [3.003, 2.956, 2.902, 2.841, 2.781]}, "uniaxial_stress_along_[1 1 0]_unless_another_is_named": {"strain_%": [-1.0, 0.0, 1.0], "stress_GPa": [-9.84, 0.0, 9.25], "volume_change_per_unit_strain": 0.79, "band_gap_eV": [5.718, 5.805, 5.655], "rise_of_the_valence_top_beyond_its_mean_slope_meV": [53, 0, 47], "what_spin–orbit_coupling_would_add_to_that_rise_meV": [-7, 0, -7], "charge_+1": {"direction": ["[0 1 1]", null, "[1 1 0]"], "change_in_formation_energy_meV": [200, 0, -127], "the_same_at_the_conduction_band_meV": [113, 0, -276], "mean_distance_from_Mn_to_its_4_nearest_N_Å": [1.736, 1.74, 1.743]}, "charge_0": {"direction": ["[1 0 -1]", null, "[1 1 0]"], "change_in_formation_energy_meV": [162, 0, -259], "mean_distance_from_Mn_to_its_4_nearest_N_Å": [1.802, 1.806, 1.811]}, "charge_-1": {"change_in_formation_energy_meV": [176, 0, -283], "mean_distance_from_Mn_to_its_4_nearest_N_Å": [1.845, 1.849, 1.854]}, "(+1/0)_above_the_valence_band_eV": [1.747, 1.784, 1.652], "(0/-1)_above_the_valence_band_eV": [2.915, 2.902, 2.879]}}, "run_times": ["r²SCAN relaxation and search for lower states of the perfect supercell, in the DFT code (256 atoms): 100 s on 8 vCPUs (AMD EPYC).", "r²SCAN relaxation, in the DFT code, 4 runs (256 atoms): 44 to 318 s each on 8 vCPUs (AMD EPYC, Intel Xeon).", "HSE06 relaxation and search for lower states of the perfect supercell, in the DFT code (256 atoms): 29 s on one H200.", "HSE06 relaxation, in the DFT code, 4 runs (256 atoms): 13 to 33 s each on one H100.", "HSE06 relaxation and search for lower states, in the DFT code, 3 runs (256 atoms): 28 to 59 s each on one H100.", "HSE06 relaxations and searches for lower states under strain of the perfect supercell, in the DFT code (256 atoms): 44 s on one H100.", "HSE06 relaxations and searches for lower states under strain of the perfect supercell, in the DFT code, 6 runs (256 atoms): 43 to 103 s each on one H200.", "HSE06 relaxations and searches for lower states under strain, in the DFT code, 3 runs (256 atoms): 163 to 315 s each on one H100.", "DD-r²SCAN relaxation and search for lower states of the perfect supercell, in the DFT code (256 atoms): 29 s on one H200.", "DD-r²SCAN relaxation and search for lower states, in the DFT code, 3 runs (256 atoms): 39 to 90 s each on one H100.", "r²SCAN relaxation and search for lower states, in the DFT code, 3 runs (256 atoms): 140 to 1,225 s each on 8 vCPUs (AMD EPYC, Intel Xeon)."]}